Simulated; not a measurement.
{"formula": "Mo12AlGe3", "space_group": "Pmmm", "property": "Bader charges", "method": {"name": "r²SCAN, with Bader's analysis of the density", "program": "our DFT code", "known_error": "In our tests on over 100 crystals, our DFT code's and VASP's mean charges of an element differed by 0.01 e in the median, and by about 0.3 e at most, in perchlorates, where our DFT code's match a calculation with all the electrons."}, "notes": ["Sites are numbered by element in the order of the structure's list, and are given only where an element's atoms differ by 0.05 e or more.", "A Bader charge is not an oxidation state: in a salt it's usually smaller, and in an alloy it also counts how the atoms share the space.", "Our own script averages the atoms' charges, and gives any maximum of the density on a bond between two like atoms of a non-metal or metalloid to those atoms.", "Electrons between the atoms, as in an electride, count as an atom's unless the density has a maximum there."], "structure": {"cell": {"a": 4.937, "b": 4.937, "c": 9.875}, "sites": [["Mo", "2i", 0.2504, 0, 0], ["Mo", "2j", 0.2494, 0, 0.5], ["Mo", "2r", 0, 0.5, 0.1249], ["Mo", "2r", 0, 0.5, 0.3747], ["Mo", "4v", 0.5, 0.2499, 0.2502], ["Al", "1f", 0.5, 0.5, 0], ["Ge", "1h", 0.5, 0.5, 0.5], ["Ge", "2q", 0, 0, 0.2492]], "relaxed_in": "r²SCAN", "starting_structure": "a guess, made by putting other elements into another crystal's structure, and relaxing or resizing it with learned potentials"}, "values": {"mean_charges_e": {"Mo": 0.06, "Al": 1.25, "Ge": -0.64}, "charges_of_unlike_sites_e": {"Mo1": -0.09, "Mo2": 0.2, "Mo3": -0.08, "Mo4": 0.2, "Mo5": 0.05}, "mean_basin_volumes_Å3": {"Mo": 15.5, "Al": 8.0, "Ge": 15.4}}, "ground_state": {"method": "r²SCAN", "program": "our DFT code", "energy_above_hull_meV_per_atom": 0, "magnetic_order": "none"}, "run_times": {"this_property": ["Our DFT code, r²SCAN single point with Bader charges (16 atoms, 392 k-points): 17 s on 16 vCPUs (AMD EPYC)."]}}